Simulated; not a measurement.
{"property": "energy of slip along a plane", "host": "Al", "host_structure": "fcc", "slip": "slip by 1/6[1 1 -2] on (1 1 1), beside an intrinsic fault, as in twinning", "series": ["The slip by 1/6[1 1 -2] on (1 1 1), beside an intrinsic fault, as in twinning in fcc crystals", "Slip in fcc Al"], "definition": "It's the generalised stacking-fault energy: the excess over the perfect crystal, for each unit of area, as the crystal above a plane slips on that below. Its highest value is the unstable fault energy, and isn't a dislocation's Peierls barrier. On the straight path the atoms and the cell relax only along the normal. No atom relaxes along the vector, and the plane keeps its smallest cell, so a lower route may exist.", "method": "r²SCAN, with plane waves and PAW, in a leaning periodic cell of 10 atoms with no vacuum, and one slip plane in its 23 Å. The learned potential PET-MAD mapped 77 shifts, up to 0.6 Å to either side of the straight path. It found no route over 4% lower, and r²SCAN's top fell by under 2% when it was shaken and freed sideways. The plane waves faded out smoothly about a cutoff of 300 eV, with Gaussian smearing of 0.2 eV, and energies are taken to zero width. It was relaxed on 30×30×4 k-points, and its energy is on 43×43×6. The DFT code's search for lower electronic states ran on each final structure, and included magnetic ones. PBEsol, RPBE and LDA repeated the highest points and the end as single points on r²SCAN's structures, at 300, 300 and 300 eV. The structures were scaled by 1.005 for PBEsol, 1.018 for RPBE and 0.997 for LDA, which brings the pure host to that functional's own volume. There is no spin–orbit coupling, and no vibration or temperature. Neighbours are listed out to 3.45 Å, or to 1.22 times the nearest one's distance if that is more.", "known_errors": "The energy of slip hasn't been checked against measurements. Cells half as long again moved six curves' tops by 0.3% on average. A search on a wider grid, with about four times the points, found no lower unbroken path for any of 20 curves drawn at random.", "geometry_r2SCAN": {"vector_in_the_printed_cells_ang": [1.412, 0.816, 0.0], "its_length_ang": 1.631, "gap_between_the_atomic_planes_ang": 2.307}, "straight_path": {"highest_energy_mJ_per_m2": {"r2SCAN": 278, "PBEsol": 221, "RPBE": 204, "LDA": 225}, "agreement": "The methods agree on the sign. They span 74, or 32% of their mean size.", "its_share_of_the_vector": 0.5, "steepest_slope_r2SCAN_GPa": 2.37, "curve_r2SCAN": {"share_of_the_vector": [0.0, 0.1, 0.2, 0.3, 0.4, 0.5, 0.6, 0.7, 0.8, 0.9, 1.0], "energy_mJ_per_m2": [157, 172, 208, 245, 270, 278, 267, 237, 198, 160, 144], "restoring_stress_GPa": [0.0, 1.77, 2.36, 2.02, 1.08, -0.11, -1.3, -2.21, -2.51, -1.86, 0.0], "expansion_along_the_normal_ang": [0.04, 0.05, 0.07, 0.09, 0.11, 0.11, 0.11, 0.09, 0.07, 0.05, 0.04], "shortest_distance_across_the_plane_ang": ["Al–Al 2.83", "Al–Al 2.80", "Al–Al 2.78", "Al–Al 2.77", "Al–Al 2.77", "Al–Al 2.77", "Al–Al 2.77", "Al–Al 2.77", "Al–Al 2.78", "Al–Al 2.80", "Al–Al 2.83"]}, "at_the_highest_point_r2SCAN": {"on_the_coarser_mesh_mJ_per_m2": 279, "nearest_inequivalent_atoms": [{"element": "Al", "height_ang": -3.52, "neighbours_ang": "6 Al at 2.825, 6 Al at 2.838"}, {"element": "Al", "height_ang": -1.19, "neighbours_ang": "2 Al at 2.772, 6 Al at 2.825, 3 Al at 2.840, 2 Al at 3.417"}, {"element": "Al", "height_ang": 1.19, "neighbours_ang": "2 Al at 2.772, 9 Al at 2.826, 2 Al at 3.417"}, {"element": "Al", "height_ang": 3.5, "neighbours_ang": "9 Al at 2.824, 3 Al at 2.828"}], "cell_ang": [[2.825, 0.0, 0.0], [1.412, 2.446, 0.0], [-0.706, -0.408, 23.178]], "atoms_ang": ["Al 1.412 0.815 1.095", "Al 2.825 1.631 3.403", "Al 0.000 0.000 5.703", "Al 1.412 0.815 8.024", "Al 0.000 0.000 10.349", "Al 2.119 1.223 12.734", "Al 3.531 2.039 15.045", "Al 0.706 0.408 17.349", "Al 2.119 1.223 19.657", "Al 3.531 2.039 21.966"]}}, "energy_at_the_straight_path's_end_mJ_per_m2": {"r2SCAN": 144, "PBEsol": 118, "RPBE": 112, "LDA": 124}, "perfect_crystal_r2SCAN": {"space_group": "Fm-3m (225)", "unstrained_cell_to_which_the_indices_refer": {"a_ang": 3.995, "b_ang": 3.995, "c_ang": 3.995, "alpha": 90.0, "beta": 90.0, "gamma": 90.0}, "bulk_modulus_at_fixed_shape_and_sites_GPa": 92, "atoms": [{"element": "Al", "neighbours_ang": "12 Al at 2.825"}]}, "run_times": ["r²SCAN relaxation of the perfect crystal, in the DFT code (1 atoms): 9 s on 8 vCPUs (AMD EPYC).", "a search of paths of slip on the learned potential PET-MAD (6 atoms): 15 s on 16 vCPUs (AMD EPYC).", "r²SCAN single points of the perfect crystal, in the DFT code (10 atoms): 72 s on 8 vCPUs (AMD EPYC 9755).", "r²SCAN relaxations and single points along a slip, in the DFT code, 2 runs (10 atoms): 351 to 1,732 s each on 16 vCPUs (AMD EPYC 9755).", "PBEsol search for the perfect crystal's volume, in the DFT code (1 atoms): 4 s on 8 vCPUs (AMD EPYC).", "PBEsol single points on r²SCAN's structures, in the DFT code (10 atoms): 148 s on 16 vCPUs (AMD EPYC 9755).", "RPBE search for the perfect crystal's volume, in the DFT code (1 atoms): 5 s on 8 vCPUs (AMD EPYC).", "RPBE single points on r²SCAN's structures, in the DFT code (10 atoms): 133 s on 16 vCPUs (AMD EPYC 9755).", "LDA search for the perfect crystal's volume, in the DFT code (1 atoms): 4 s on 8 vCPUs (AMD EPYC).", "LDA single points on r²SCAN's structures, in the DFT code (10 atoms): 123 s on 16 vCPUs (AMD EPYC 9755)."]}